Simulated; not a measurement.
{"property": "how strain changes a point defect's energies", "host": "silicon", "formula": "Si", "defect": "Pt on a site of Si", "symbol": "Pt_Si", "method": "Plane-wave PAW DFT, in a supercell of 256 sites with one k-point away from Γ, Gaussian smearing of 0.01 eV and no symmetry, at 0 K and without vibrations, dispersion or spin–orbit coupling. Each charge starts from its own lowest site, structure and spin, which a search of many sites, rebonded shapes and random moves had found in r²SCAN and HSE06, without strain and with an older build. Other low shapes or spins were tried again here, and any that came lower was taken. HSE06 relaxed the atoms to 0.005 eV/Å without strain, and to 0.01 at each strain of the series. DD-r²SCAN and r²SCAN each moved the atoms again, without strain. Each method has its own lattice and elastic constants, and its cutoff's middle is 390 eV in HSE06, 570 eV in DD-r²SCAN and 570 eV in r²SCAN. DD-r²SCAN is a dielectric-dependent global hybrid on r²SCAN, whose 8.5% of exact exchange is the inverse of r²SCAN's optical permittivity. G₀W₀ gives only the slope of the host's gap, on r²SCAN's orbitals and lattice and among 6×6×6 k-points, and warned that its gap or screening isn't converged. Each relaxed cell was searched for lower electronic states, with an open shell's net spin held. A strained one starts from the unstrained structure and magnetic order, so another form may come lower under strain. Dipoles come from the stress less the perfect supercell's, averaged over the defect's own symmetry. Charged formation energies have Kumagai and Oba's correction, with r²SCAN's static permittivity and its slope in the strain. Their dipoles take the band edge's own slope, in place of the program's estimated offset.", "known_error": "Against measurements, and as a share of their mean size, HSE06 missed the volumes of 12 dopants in Si, Ge, GaAs and diamond by 20% on average, the pressure shifts of 16 levels in Si, Ge, GaAs and InP by 19%, and the traceless dipoles of 6 defects in Si and diamond by 26%, with every clear sign right. Most of those levels' shifts are largely the band's own. No other host was checked, and so no oxide or nitride.", "definitions": "Strain and stress are positive in tension. The conventional cell's a lies along x and its b in the plane of x and y, and tensors are listed as xx, yy, zz, yz, xz and xy. The elastic dipole is minus the formation energy's slope in the strain, with the atoms' chemical potentials fixed. The relaxation volume is that energy's slope in the pressure, where 1 Å³ is 6.24 meV/GPa. It's the crystal's change of volume at a fixed number of sites. An atom's listed neighbours are only its nearest, and may leave out bonds that are over about a tenth longer. A charged defect's values depend on where its electrons go, and have the Fermi level tied to the valence band's top unless they name the conduction band. Where a strain splits either edge, dipoles and slopes take its mean, while the series takes the highest valence state and the lowest conduction one. Under biaxial strain the crystal is a film on the named plane with a free face, and under uniaxial stress a bar along the named direction with free sides, both by linear elasticity. Slopes are for the printed orientation under each equivalent plane or direction. The series takes at each sign the one that lowers the energy most, as if the defect could turn. Each charge is oriented and turned by itself, so the difference of two charges' printed slopes needn't be a level's.", "notes": ["At the charge 0: Another spin lay close in the search, so the spin is uncertain.", "At the charge -1: The search's lowest state in HSE06 had three unpaired electrons. A distorted one with a single unpaired electron was chosen by hand instead, as the likelier real state, so it needn't be HSE06's lowest."], "host_crystal": {"space_group": "Fd-3m", "a_b_c_Å": {"HSE06": [5.439, 5.439, 5.439], "DD-r²SCAN": [5.438, 5.438, 5.438], "r²SCAN": [5.444, 5.444, 5.444]}, "volume_per_atom_Å3": {"HSE06": 20.11, "DD-r²SCAN": 20.1, "r²SCAN": 20.17}, "bulk_modulus_GPa": {"HSE06": 98, "DD-r²SCAN": 99, "r²SCAN": 97}, "elastic_constants_in_HSE06_GPa": {"C11": 169, "C12": 63, "C44": 81}, "band_gap_eV": {"HSE06": 1.14, "DD-r²SCAN": 1.13, "r²SCAN": 0.77}, "gap_under_pressure_meV_per_GPa": {"HSE06": -17.8, "DD-r²SCAN": -17.0, "r²SCAN": -17.7, "G₀W₀": -15.4}, "dipole_to_add_per_unit_charge_for_the_conduction_band_in_HSE06_eV": [-1.7, -1.7, -1.7, 0.0, 0.0, 0.0]}, "states": [{"charge": 2, "net_spin_μB": 0, "structure_in_HSE06": {"point_group_within_0.04_Å": "-43m", "in_words": "One Pt has 4 Si at 2.38 Å, and lies on a site of Si, which in the perfect crystal has 4 neighbours at a mean 2.35 Å.", "nearest_atoms_Å": ["Pt 0.00 0.00 0.00", "Si 1.37 -1.37 -1.37", "Si -1.37 1.37 -1.37", "Si -1.37 -1.37 1.37", "Si 1.37 1.37 1.37"]}, "Bader_charges_and_volumes_in_HSE06": "Pt -1.61 e and 30.2 Å³", "elastic_dipole_eV": {"HSE06": [-0.5, -0.5, -0.5, 0.0, 0.0, 0.0], "DD-r²SCAN": [-0.5, -0.5, -0.5, 0.0, 0.0, 0.0], "r²SCAN": [-0.4, -0.4, -0.4, 0.0, 0.0, 0.0]}, "relaxation_volume_Å3": {"HSE06": -0.7, "DD-r²SCAN": -0.8, "r²SCAN": -0.6}, "relaxation_volume_with_the_Fermi_level_at_the_conduction_band_Å3": {"HSE06": -6.4, "DD-r²SCAN": -6.2, "r²SCAN": -6.3}, "slopes_of_the_formation_energy": {"meV_per_%_of_biaxial_strain": {"(0 0 1), (0 1 0), (1 0 0)": {"HSE06": 6, "DD-r²SCAN": 6, "r²SCAN": 5}}, "meV_per_%_of_strain_under_uniaxial_stress": {"[1 1 0], [1 -1 0], [1 0 -1], [0 1 1], [1 0 1], [0 1 -1]": {"HSE06": 3, "DD-r²SCAN": 3, "r²SCAN": 2}}}}, {"charge": 1, "net_spin_μB": 1, "structure_in_HSE06": {"point_group_within_0.04_Å": "mm2", "in_words": "One Pt has 4 Si at 2.36 Å, and lies on a site of Si, which in the perfect crystal has 4 neighbours at a mean 2.35 Å. The largest moments, in μB, are 0.21 on Pt, 0.13 on Si and 0.13 on Si.", "nearest_atoms_Å": ["Pt 0.00 0.00 0.00", "Si 1.44 1.32 1.32", "Si 1.44 -1.32 -1.32", "Si -1.20 1.44 -1.44", "Si -1.20 -1.44 1.44"]}, "Bader_charges_and_volumes_in_HSE06": "Pt -1.71 e and 30.3 Å³", "elastic_dipole_eV": {"HSE06": [-3.2, 0.4, 0.4, -4.3, 0.0, 0.0], "DD-r²SCAN": [-3.2, 0.4, 0.4, -4.3, 0.0, 0.0], "r²SCAN": [-3.1, 0.5, 0.5, -4.2, 0.0, 0.0]}, "relaxation_volume_Å3": {"HSE06": -1.3, "DD-r²SCAN": -1.3, "r²SCAN": -1.2}, "relaxation_volume_with_the_Fermi_level_at_the_conduction_band_Å3": {"HSE06": -4.2, "DD-r²SCAN": -4.0, "r²SCAN": -4.0}, "slopes_of_the_formation_energy": {"meV_per_%_of_biaxial_strain": {"(0 0 1), (0 1 0)": {"HSE06": 31, "DD-r²SCAN": 31, "r²SCAN": 29}, "(1 0 0)": {"HSE06": -32, "DD-r²SCAN": -32, "r²SCAN": -32}}, "meV_per_%_of_strain_under_uniaxial_stress": {"[1 1 0], [1 -1 0], [1 0 -1], [1 0 1]": {"HSE06": 15, "DD-r²SCAN": 15, "r²SCAN": 14}, "[0 1 1]": {"HSE06": 31, "DD-r²SCAN": 31, "r²SCAN": 30}, "[0 1 -1]": {"HSE06": -61, "DD-r²SCAN": -61, "r²SCAN": -59}}}}, {"charge": 0, "net_spin_μB": 0, "structure_in_HSE06": {"point_group_within_0.04_Å": "2", "in_words": "One Pt has 4 Si at 2.34 Å, and lies on a site of Si, which in the perfect crystal has 4 neighbours at a mean 2.35 Å.", "nearest_atoms_Å": ["Pt 0.00 0.00 0.00", "Si -1.33 -1.54 -1.15", "Si 1.33 1.54 -1.14", "Si 1.24 -1.43 1.39", "Si -1.23 1.43 1.39"]}, "Bader_charges_and_volumes_in_HSE06": "Pt -1.85 e and 30.5 Å³", "elastic_dipole_eV": {"HSE06": [-5.2, 7.3, -6.0, 0.0, 0.0, 3.8], "DD-r²SCAN": [-5.1, 7.2, -5.9, 0.0, 0.0, 3.9], "r²SCAN": [-5.4, 7.7, -5.4, 0.0, 0.0, 0.8]}, "relaxation_volume_Å3": {"HSE06": -2.1, "DD-r²SCAN": -2.0, "r²SCAN": -1.7}, "slopes_of_the_formation_energy": {"meV_per_%_of_biaxial_strain": {"(0 0 1)": {"HSE06": -65, "DD-r²SCAN": -65, "r²SCAN": -63}, "(0 1 0)": {"HSE06": 166, "DD-r²SCAN": 162, "r²SCAN": 165}, "(1 0 0)": {"HSE06": -52, "DD-r²SCAN": -51, "r²SCAN": -63}}, "meV_per_%_of_strain_under_uniaxial_stress": {"[1 1 0]": {"HSE06": -71, "DD-r²SCAN": -72, "r²SCAN": -38}, "[1 -1 0]": {"HSE06": 10, "DD-r²SCAN": 11, "r²SCAN": -21}, "[1 0 -1], [1 0 1]": {"HSE06": 78, "DD-r²SCAN": 76, "r²SCAN": 77}, "[0 1 1], [0 1 -1]": {"HSE06": -24, "DD-r²SCAN": -24, "r²SCAN": -29}}}}, {"charge": -1, "net_spin_μB": 1, "structure_in_HSE06": {"point_group_within_0.04_Å": "mm2", "in_words": "One Pt has 4 Si at 2.32 to 2.33 Å, and lies 0.15 Å from a site of Si, which in the perfect crystal has 4 neighbours at a mean 2.35 Å. The largest moments, in μB, are 0.25 on Pt, 0.12 on Si and 0.12 on Si.", "nearest_atoms_Å": ["Pt 0.00 0.00 0.00", "Si -1.06 1.46 1.46", "Si -1.06 -1.46 -1.46", "Si 1.38 1.33 -1.33", "Si 1.38 -1.33 1.33"]}, "elastic_dipole_eV": {"HSE06": [-8.2, 2.4, 2.4, 4.5, 0.0, 0.0], "DD-r²SCAN": [-8.1, 2.4, 2.4, 4.4, 0.0, 0.0], "r²SCAN": [-7.9, 2.3, 2.3, 4.3, 0.0, 0.0]}, "relaxation_volume_Å3": {"HSE06": -1.9, "DD-r²SCAN": -1.8, "r²SCAN": -1.8}, "relaxation_volume_with_the_Fermi_level_at_the_conduction_band_Å3": {"HSE06": 1.0, "DD-r²SCAN": 0.9, "r²SCAN": 1.1}, "slopes_of_the_formation_energy": {"meV_per_%_of_biaxial_strain": {"(0 0 1), (0 1 0)": {"HSE06": 76, "DD-r²SCAN": 75, "r²SCAN": 73}, "(1 0 0)": {"HSE06": -108, "DD-r²SCAN": -108, "r²SCAN": -104}}, "meV_per_%_of_strain_under_uniaxial_stress": {"[1 1 0], [1 -1 0], [1 0 -1], [1 0 1]": {"HSE06": 35, "DD-r²SCAN": 35, "r²SCAN": 34}, "[0 1 1]": {"HSE06": -98, "DD-r²SCAN": -97, "r²SCAN": -95}, "[0 1 -1]": {"HSE06": -3, "DD-r²SCAN": -4, "r²SCAN": -3}}}}], "levels": [{"transition": "(+2/+1)", "notes": ["In r²SCAN it lies outside the gap."], "above_the_valence_band_eV": {"HSE06": 0.06, "DD-r²SCAN": 0.06, "r²SCAN": -0.05}, "growth_of_its_distance_from_the_valence_band_meV_per_GPa": {"HSE06": -4, "DD-r²SCAN": -3, "r²SCAN": -3}, "growth_of_its_distance_from_the_conduction_band_meV_per_GPa": {"HSE06": -14, "DD-r²SCAN": -14, "r²SCAN": -14}}, {"transition": "(+1/0)", "above_the_valence_band_eV": {"HSE06": 0.33, "DD-r²SCAN": 0.37, "r²SCAN": 0.23}, "growth_of_its_distance_from_the_valence_band_meV_per_GPa": {"HSE06": -5, "DD-r²SCAN": -4, "r²SCAN": -3}, "growth_of_its_distance_from_the_conduction_band_meV_per_GPa": {"HSE06": -13, "DD-r²SCAN": -13, "r²SCAN": -14}}, {"transition": "(0/-1)", "above_the_valence_band_eV": {"HSE06": 0.9, "DD-r²SCAN": 0.86, "r²SCAN": 0.7}, "growth_of_its_distance_from_the_valence_band_meV_per_GPa": {"HSE06": 2, "DD-r²SCAN": 1, "r²SCAN": 0}, "growth_of_its_distance_from_the_conduction_band_meV_per_GPa": {"HSE06": -19, "DD-r²SCAN": -18, "r²SCAN": -17}}], "agreement_of_the_methods": "Each of the defect's volumes and slopes has 3 methods. Of the 27 that aren't close to zero, they differ on the sign of 1 (the uniaxial slope for the charge 0 on [1 -1 0]), and their range is a median 6% of the largest size. They agree on the order of the charges' volumes.", "series_in_HSE06": {"hydrostatic_pressure": {"volume_change_%": [-1.5, 0.0, 1.5], "pressure_GPa": [1.52, 0.0, -1.42], "band_gap_eV": [1.109, 1.136, 1.162], "charge_+2": {"change_in_formation_energy_meV": [-5, 0, 6], "the_same_at_the_conduction_band_meV": [-59, 0, 58], "mean_distance_from_Pt_to_its_4_nearest_Si_Å": [2.365, 2.375, 2.384]}, "charge_+1": {"change_in_formation_energy_meV": [-12, 0, 11], "the_same_at_the_conduction_band_meV": [-39, 0, 37], "mean_distance_from_Pt_to_its_4_nearest_Si_Å": [2.35, 2.36, 2.37]}, "charge_0": {"change_in_formation_energy_meV": [-21, 0, 18], "mean_distance_from_Pt_to_its_4_nearest_Si_Å": [2.331, 2.34, 2.35]}, "charge_-1": {"change_in_formation_energy_meV": [-19, 0, 16], "mean_distance_from_Pt_to_its_4_nearest_Si_Å": [2.317, 2.325, 2.334]}, "(+2/+1)_above_the_valence_band_eV": [0.053, 0.06, 0.066], "(+1/0)_above_the_valence_band_eV": [0.325, 0.334, 0.341], "(0/-1)_above_the_valence_band_eV": [0.905, 0.903, 0.901]}, "biaxial_strain_on_(0 0 1)_unless_another_is_named": {"strain_%": [-2.0, -1.0, 0.0, 1.0, 2.0], "stress_GPa": [-3.92, -1.9, 0.0, 1.8, 3.49], "volume_change_per_unit_strain": 1.26, "band_gap_eV": [0.89, 1.015, 1.136, 0.965, 0.799], "rise_of_the_valence_top_beyond_its_mean_slope_meV": [97, 46, 0, 86, 169], "what_spin–orbit_coupling_would_add_to_that_rise_meV": [0, 0, 0, -14, -16], "charge_+2": {"change_in_formation_energy_meV": [151, 79, 0, 168, 316], "the_same_at_the_conduction_band_meV": [-341, -163, 0, -174, -358], "mean_distance_from_Pt_to_its_4_nearest_Si_Å": [2.358, 2.366, 2.375, 2.383, 2.392]}, "charge_+1": {"plane": ["(0 0 1)", "(0 0 1)", null, "(1 0 0)", "(1 0 0)"], "change_in_formation_energy_meV": [-101, -37, 0, 49, 88], "the_same_at_the_conduction_band_meV": [-347, -158, 0, -122, -249], "mean_distance_from_Pt_to_its_4_nearest_Si_Å": [2.344, 2.352, 2.36, 2.368, 2.377]}, "charge_0": {"plane": ["(0 1 0)", "(0 1 0)", null, "(0 0 1)", "(0 0 1)"], "change_in_formation_energy_meV": [-388, -183, 0, -67, -136], "mean_distance_from_Pt_to_its_4_nearest_Si_Å": [2.325, 2.333, 2.34, 2.347, 2.355]}, "charge_-1": {"plane": ["(0 0 1)", "(0 0 1)", null, "(1 0 0)", "(1 0 0)"], "change_in_formation_energy_meV": [-359, -155, 0, -194, -385], "mean_distance_from_Pt_to_its_4_nearest_Si_Å": [2.311, 2.318, 2.325, 2.333, 2.34]}, "(+2/+1)_above_the_valence_band_eV": [-0.192, -0.056, 0.06, -0.06, -0.168], "notes": ["At -2%, -1%, +1% and +2%, (+2/+1) lies in the valence band, so the charge +2 isn't stable in the gap there, though the supercell holds it.", "At -2%, (0/-1) lies in the conduction band, so the charge -1 isn't stable in the gap there, though the supercell holds it."], "(+1/0)_above_the_valence_band_eV": [0.048, 0.188, 0.334, 0.219, 0.11], "(0/-1)_above_the_valence_band_eV": [0.931, 0.932, 0.903, 0.776, 0.654]}, "uniaxial_stress_along_[1 1 0]_unless_another_is_named": {"strain_%": [-1.0, 0.0, 1.0], "stress_GPa": [-1.76, 0.0, 1.7], "volume_change_per_unit_strain": 0.59, "band_gap_eV": [1.027, 1.136, 1.048], "rise_of_the_valence_top_beyond_its_mean_slope_meV": [74, 0, 40], "what_spin–orbit_coupling_would_add_to_that_rise_meV": [-13, 0, -5], "charge_+2": {"change_in_formation_energy_meV": [142, 0, 78], "the_same_at_the_conduction_band_meV": [-76, 0, -98], "mean_distance_from_Pt_to_its_4_nearest_Si_Å": [2.371, 2.375, 2.379]}, "charge_+1": {"direction": ["[0 1 1]", null, "[0 1 -1]"], "change_in_formation_energy_meV": [40, 0, -22], "the_same_at_the_conduction_band_meV": [-70, 0, -110], "mean_distance_from_Pt_to_its_4_nearest_Si_Å": [2.356, 2.36, 2.364]}, "charge_0": {"direction": ["[1 0 -1]", null, "[1 1 0]"], "change_in_formation_energy_meV": [-86, 0, -97], "mean_distance_from_Pt_to_its_4_nearest_Si_Å": [2.337, 2.34, 2.341]}, "charge_-1": {"direction": ["[1 1 0]", null, "[0 1 1]"], "change_in_formation_energy_meV": [-148, 0, -136], "mean_distance_from_Pt_to_its_4_nearest_Si_Å": [2.322, 2.325, 2.329]}, "(+2/+1)_above_the_valence_band_eV": [-0.043, 0.06, -0.04], "notes": ["At -1% and +1%, (+2/+1) lies in the valence band, so the charge +2 isn't stable in the gap there, though the supercell holds it."], "(+1/0)_above_the_valence_band_eV": [0.209, 0.334, 0.26], "(0/-1)_above_the_valence_band_eV": [0.84, 0.903, 0.864]}}, "run_times": ["HSE06 relaxation and search for lower states of the perfect supercell, in the DFT code (256 atoms): 30 s on one H200.", "HSE06 relaxation and search for lower states, in the DFT code, 5 runs (256 atoms): 39 to 96 s each on one H200.", "HSE06 relaxations and searches for lower states under strain of the perfect supercell, in the DFT code, 3 runs (256 atoms): 59 to 105 s each on one H100.", "HSE06 relaxations and searches for lower states under strain of the perfect supercell, in the DFT code, 5 runs (256 atoms): 56 to 110 s each on one H200.", "HSE06 relaxations and searches for lower states under strain, in the DFT code, 4 runs (256 atoms): 261 to 311 s each on one H200.", "r²SCAN relaxation and search for lower states of the perfect supercell, in the DFT code (256 atoms): 229 s on 16 vCPUs (AMD EPYC).", "r²SCAN relaxation, in the DFT code (256 atoms): 890 s on 8 vCPUs (Intel Xeon).", "r²SCAN relaxation, in the DFT code, 4 runs (256 atoms): 247 to 349 s each on 16 vCPUs (AMD EPYC, Intel Xeon).", "HSE06 relaxation, in the DFT code, 2 runs (256 atoms): 20 to 22 s each on one H200.", "DD-r²SCAN relaxation and search for lower states of the perfect supercell, in the DFT code (256 atoms): 62 s on one H200.", "DD-r²SCAN relaxation and search for lower states, in the DFT code, 4 runs (256 atoms): 67 to 109 s each on one H200.", "r²SCAN relaxation and search for lower states, in the DFT code, 4 runs (256 atoms): 411 to 656 s each on 16 vCPUs (AMD EPYC, Intel Xeon)."]}